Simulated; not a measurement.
{"formula": "SrAu2Sb2", "space_group": "P4/nmm", "property": "orbital make-up of the electronic states", "method": {"name": "r²SCAN+rVV10, with Löwdin's projections of the states", "program": "our DFT code", "known_error": "In our tests on 61 crystals, our DFT code and VASP agreed within 0.05 eV on a centre and 1 point on a share nine times in ten, but another choice of orbitals often changes a share by 10 to 60% of itself, and typically moves a centre by 0.1 eV, or by 0.3 for an early metal's d and 0.7 for a metal's p."}, "notes": ["Our DFT code projects the states on free atoms' orbitals, made orthogonal by Löwdin's method, and our own script averages over energy, so counts and shares are approximate.", "A shell's centre is the mean energy of the middle 80% of its filled states, over all its element's atoms, and its marks are the means around their 10% and 90% points. Its count includes its share of the bonds, so a formally empty shell has one too.", "Energies are from the Fermi level, and states are counted down to −12 eV, or −17 for Sb 5s and Sb 5p. A shell may have gaps between its marks, so its centre is a mean and needn't be a level. Weight in a distant band can pull a mark far out, and the centre too.", "Densities of states are of both spins, and are converged to about 5%, except beside narrow peaks and in dips. Those at the Fermi level are averaged over about 0.1 eV, so beside a steep edge they take in its tail.", "The rest of the states lies in shells that aren't named, such as most elements' outer s, or in no orbital, as between the atoms. Most metals' empty p shells aren't projected on, so their neighbours' counts and shares take in part of that weight.", "The empty d shell of Sr is projected on for the shares, and not for the counts.", "The d shell of Sr is wide enough to take in part of the neighbours' states, so its weight at the Fermi level can be too high.", "These states are calculated without spin–orbit coupling, which would split Au 5d and Sb 5p."], "caution": "The crystal's structure or ground state is in some doubt; see the notes after the results.", "values": {"filled_shells": {"Au 5d": {"electrons_per_atom": 9.7, "centre_eV": -5.11, "lower_mark_eV": -6.2, "upper_mark_eV": -3.4}, "Sb 5s": {"electrons_per_atom": 1.8, "centre_eV": -9.72, "lower_mark_eV": -11.5, "upper_mark_eV": -3.1}, "Sb 5p": {"electrons_per_atom": 3.9, "centre_eV": -3.57, "lower_mark_eV": -6.6, "upper_mark_eV": -0.8}}, "states_at_the_fermi_level_per_eV_per_atom": 0.33, "mean_states_per_eV_per_atom_in_ranges_from_the_fermi_level": {"−1.5 to 0 eV": 0.37, "−0.3 to 0 eV": 0.33, "0 to 0.3 eV": 0.3, "0 to 1.5 eV": 0.26}, "shares_at_the_fermi_level_percent": {"Sb 5p": 58, "Au 5d": 15, "Sr 4d": 12, "Sb 5s": 4, "the rest": 11}, "states_at_the_fermi_level_per_eV_per_atom_of_its_element": {"Sr 4d": 0.2, "Au 5d": 0.12, "Sb 5s": 0.036, "Sb 5p": 0.47}}, "structure": {"origin_choice": 2, "cell": {"a": 4.757, "c": 11.259}, "sites": [["Sr", "2c", 0.25, 0.25, 0.2343], ["Au", "2a", 0.75, 0.25, 0], ["Au", "2c", 0.25, 0.25, 0.6365], ["Sb", "2b", 0.75, 0.25, 0.5], ["Sb", "2c", 0.25, 0.25, 0.8706]], "relaxed_in": "r²SCAN+rVV10", "starting_structure": "a guess, made by putting other elements into another crystal's structure, and relaxing or resizing it with learned potentials"}, "ground_state": {"method": "r²SCAN+rVV10", "program": "our DFT code", "energy_above_hull_meV_per_atom": 59, "magnetic_order": "none"}, "notes_on_the_results": {"notes": ["Within 1.5 eV of the Fermi level the density of states, per eV and atom and averaged over about 0.1 eV, is highest (0.66) at the upper end of that range. Within 1.5 eV of the Fermi level it is lowest (0.14) at +0.60 eV.", "The remaining notes are on the crystal's structure and ground state.", "Another structure of this formula, one built by analogy in space group P2_1/m, lies 15 meV per atom below the crystal."]}, "run_times": {"this_property": ["Our DFT code, r²SCAN+rVV10 single point with density of states, 2 runs (10 atoms, 256 k-points, 1,176-point k-mesh for the density of states): 24 to 27 s each on 16 vCPUs (AMD EPYC).", "Of these, the runs added for the analysis of the shells (methods run: r²SCAN+rVV10) used 6.4 vCPU-minutes.", "Of these, the runs added for the analysis of the Fermi level (methods run: r²SCAN+rVV10) used 7.2 vCPU-minutes.", "A calculation may also rest on runs that weren't added for it."]}}